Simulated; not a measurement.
{"series": "Selective deposition: Ru(tmm)(CO)₃ [tricarbonyl(trimethylenemethane)ruthenium] on a layer of each inhibitor on bare C54-TiSi₂(001)", "what_changes": "the inhibitor", "about": "These values are gathered from the members' own records, and the series may have further members that aren't given here. A pair of members is compared in the methods that have both. The methods disagree on it if two put it in opposite orders, each by more than any stated margin, and it's otherwise too close to tell if one is within that margin. Signs are counted likewise. A percentage is null where the mean size is within the margin. Agreement between methods doesn't show that they're right.", "quantities": [{"quantity": "the whole precursor's adsorption energy on the full layer, in eV", "methods_and_checks": ["Plane-wave PAW DFT on slabs in the DFT code. Learned potentials proposed the structures, r²SCAN+rVV10 converged them, and any other method is a single point on those. Energies have no zero-point terms. Each member has the fastest of its searched reactions, by transition-state theory at 250 °C and 10 Pa, so the sort can change along the series. A product can fall back until its by-product leaves, or until a further step uses it up, which is assumed to take a second. An H atom that splits off an arriving molecule on a metal is assumed not to return. The layer is one packing in a small periodic cell, on an ideal slab, and a missing molecule repeats in every cell. A real layer has a range of gaps, and boundaries and dirt, and can spread aside to make room. A co-reactant can also change it, as by hydrolysing a silane's remaining ligands. So these numbers don't say whether a real film grows. No barrier in a layer has been checked against a measurement. Forty cases on layers were searched again, from another seed and with twice the effort. In r²SCAN+rVV10, 76 bound states moved by 0.06 eV on average (5% of the binding), and three were lower by 0.2 to 0.9 eV. 126 reactions' tops moved by 0.15 eV (13% of their mean distance from the gas's level): 12 were lower by 0.2 to 1.3 eV, and 14 higher by 0.2 to 1.0. So the fastest rate at 250 °C moved over a hundredfold on 17 of 75 faces. Both searches share their potentials and their rules for sites, and can miss the same path. These are calculated steps on ideal slabs, and no forecast of whether or where a film grows, even where the methods agree. A rule that we built on such steps called 22 of 50 published cases of selective deposition rightly (44%), where always saying “no selectivity” gets 25."], "members": [{"member": "AcOH [acetic acid]", "r²SCAN+rVV10": -0.75, "rev-vdW-DF2": -0.62, "optB88-vdW": -0.89}, {"member": "BuPO₃H₂ [butylphosphonic acid]", "r²SCAN+rVV10": -0.73, "rev-vdW-DF2": -0.62, "optB88-vdW": -0.95}, {"member": "Hacac [acetylacetone (enol)]", "r²SCAN+rVV10": -0.49, "rev-vdW-DF2": -0.42, "optB88-vdW": -0.64}, {"member": "Si(nPr)(OMe)₃ [trimethoxy(propyl)silane]", "r²SCAN+rVV10": -0.74, "rev-vdW-DF2": -0.6, "optB88-vdW": -0.89}, {"member": "SiMe₂(NMe₂)₂ [bis(dimethylamino)dimethylsilane]", "r²SCAN+rVV10": -1.65, "optB88-vdW": -1.43}, {"member": "SiMe₃(NMe₂) [(dimethylamino)trimethylsilane]", "r²SCAN+rVV10": -2.34, "rev-vdW-DF2": -2.19, "optB88-vdW": -2.33}, {"member": "aniline", "r²SCAN+rVV10": -0.42, "rev-vdW-DF2": -0.34, "optB88-vdW": -0.52}, {"member": "butanal", "r²SCAN+rVV10": -0.66, "optB88-vdW": -0.9}, {"member": "hexyne [3-hexyne]", "r²SCAN+rVV10": -0.43, "rev-vdW-DF2": -0.32, "optB88-vdW": -0.53}, {"member": "pyridine", "r²SCAN+rVV10": -0.69, "optB88-vdW": -0.82}]}, {"quantity": "the energy of the fastest reaction's top on the full layer, from the reactants, in eV", "methods_and_checks": ["Plane-wave PAW DFT on slabs in the DFT code. Learned potentials proposed the structures, r²SCAN+rVV10 converged them, and any other method is a single point on those. Energies have no zero-point terms. Each member has the fastest of its searched reactions, by transition-state theory at 250 °C and 10 Pa, so the sort can change along the series. A product can fall back until its by-product leaves, or until a further step uses it up, which is assumed to take a second. An H atom that splits off an arriving molecule on a metal is assumed not to return. The layer is one packing in a small periodic cell, on an ideal slab, and a missing molecule repeats in every cell. A real layer has a range of gaps, and boundaries and dirt, and can spread aside to make room. A co-reactant can also change it, as by hydrolysing a silane's remaining ligands. So these numbers don't say whether a real film grows. No barrier in a layer has been checked against a measurement. Forty cases on layers were searched again, from another seed and with twice the effort. In r²SCAN+rVV10, 76 bound states moved by 0.06 eV on average (5% of the binding), and three were lower by 0.2 to 0.9 eV. 126 reactions' tops moved by 0.15 eV (13% of their mean distance from the gas's level): 12 were lower by 0.2 to 1.3 eV, and 14 higher by 0.2 to 1.0. So the fastest rate at 250 °C moved over a hundredfold on 17 of 75 faces. Both searches share their potentials and their rules for sites, and can miss the same path. These are calculated steps on ideal slabs, and no forecast of whether or where a film grows, even where the methods agree. A rule that we built on such steps called 22 of 50 published cases of selective deposition rightly (44%), where always saying “no selectivity” gets 25."], "members": [{"member": "AcOH [acetic acid]", "note": "[C₂H₃O₂]* + Ru(tmm)(CO)₃ → [C₂H₃O₂]Ru(tmm)(CO)₂* + CO, where the inhibitor's group is in square brackets.", "r²SCAN+rVV10": 1.13, "rev-vdW-DF2": 1.2, "optB88-vdW": 0.88}, {"member": "BuPO₃H₂ [butylphosphonic acid]", "note": "[C₄H₉O₃P]* + Ru(tmm)(CO)₃ → [C₄H₉O₃P]Ru(tmm)(CO)₂* + CO, where the inhibitor's group is in square brackets.", "r²SCAN+rVV10": 1.51, "rev-vdW-DF2": 1.59, "optB88-vdW": 1.16}, {"member": "Hacac [acetylacetone (enol)]", "note": "[C₅H₇O₂]* + Ru(tmm)(CO)₃ → [C₅H₇O₂]Ru(tmm)(CO)₂* + CO, where the inhibitor's group is in square brackets. Its top is a constrained structure, and no saddle.", "r²SCAN+rVV10": 2.17, "rev-vdW-DF2": 2.33, "optB88-vdW": 2.01}, {"member": "Si(nPr)(OMe)₃ [trimethoxy(propyl)silane]", "note": "Ru(tmm)(CO)₃ → Ru(tmm)(CO)₂* + CO*. Its top is a constrained structure, and no saddle. Somewhere on its path inhibitors have moved across the face, with no barrier calculated for that.", "r²SCAN+rVV10": -0.52, "rev-vdW-DF2": -0.33, "optB88-vdW": -0.55}, {"member": "SiMe₂(NMe₂)₂ [bis(dimethylamino)dimethylsilane]", "note": "[C₂H₆N]* + Ru(tmm)(CO)₃ → [C₂H₆N]Ru(tmm)(CO)₂* + CO, where the inhibitor's group is in square brackets. Its top is a constrained structure, and no saddle. The path was still rising at its top, so the true one may be higher, unless that rise was only the springs' strain.", "r²SCAN+rVV10": 2.45, "rev-vdW-DF2": 2.52, "optB88-vdW": 2.36}, {"member": "SiMe₃(NMe₂) [(dimethylamino)trimethylsilane]", "note": "Ru(tmm)(CO)₃ → Ru(tmm)(CO)₂* + CO*. Its top is a constrained structure, and no saddle.", "r²SCAN+rVV10": -2.34, "rev-vdW-DF2": -2.19, "optB88-vdW": -2.33}, {"member": "aniline", "note": "Ru(tmm)(CO)₃ → Ru(CO)₃* + tmm*. Its top is a constrained structure, and no saddle. Somewhere on its path inhibitors have moved across the face, with no barrier calculated for that. Somewhere on its path other bonds changed too, or an inhibitor was pushed up.", "r²SCAN+rVV10": 3.45, "rev-vdW-DF2": 3.63, "optB88-vdW": 3.42}, {"member": "butanal", "note": "[C₄H₇O]* + Ru(tmm)(CO)₃ → [C₄H₇O]Ru(tmm)(CO)₂* + CO, where the inhibitor's group is in square brackets. Its top is a constrained structure, and no saddle.", "r²SCAN+rVV10": 1.67, "rev-vdW-DF2": 1.79, "optB88-vdW": 1.56}, {"member": "hexyne [3-hexyne]", "note": "Ru(tmm)(CO)₃ → Ru(tmm)(CO)₂* + CO*.", "r²SCAN+rVV10": 0.99, "rev-vdW-DF2": 1.12, "optB88-vdW": 0.86}, {"member": "pyridine", "note": "Ru(tmm)(CO)₃ → Ru(tmm)(CO)₂* + CO*. Its top is a constrained structure, and no saddle. Somewhere on its path other bonds changed too, or an inhibitor was pushed up.", "r²SCAN+rVV10": 1.75, "rev-vdW-DF2": 1.92, "optB88-vdW": 1.74}]}, {"quantity": "the whole precursor's adsorption energy on the layer with one molecule missing, in eV", "methods_and_checks": ["Plane-wave PAW DFT on slabs in the DFT code. Learned potentials proposed the structures, r²SCAN+rVV10 converged them, and any other method is a single point on those. Energies have no zero-point terms. Each member has the fastest of its searched reactions, by transition-state theory at 250 °C and 10 Pa, so the sort can change along the series. A product can fall back until its by-product leaves, or until a further step uses it up, which is assumed to take a second. An H atom that splits off an arriving molecule on a metal is assumed not to return. The layer is one packing in a small periodic cell, on an ideal slab, and a missing molecule repeats in every cell. A real layer has a range of gaps, and boundaries and dirt, and can spread aside to make room. A co-reactant can also change it, as by hydrolysing a silane's remaining ligands. So these numbers don't say whether a real film grows. No barrier in a layer has been checked against a measurement. Forty cases on layers were searched again, from another seed and with twice the effort. In r²SCAN+rVV10, 76 bound states moved by 0.06 eV on average (5% of the binding), and three were lower by 0.2 to 0.9 eV. 126 reactions' tops moved by 0.15 eV (13% of their mean distance from the gas's level): 12 were lower by 0.2 to 1.3 eV, and 14 higher by 0.2 to 1.0. So the fastest rate at 250 °C moved over a hundredfold on 17 of 75 faces. Both searches share their potentials and their rules for sites, and can miss the same path. These are calculated steps on ideal slabs, and no forecast of whether or where a film grows, even where the methods agree. A rule that we built on such steps called 22 of 50 published cases of selective deposition rightly (44%), where always saying “no selectivity” gets 25."], "members": [{"member": "AcOH [acetic acid]", "r²SCAN+rVV10": -0.72, "rev-vdW-DF2": -0.6, "optB88-vdW": -0.85}, {"member": "BuPO₃H₂ [butylphosphonic acid]", "r²SCAN+rVV10": -0.8, "rev-vdW-DF2": -0.65, "optB88-vdW": -1.01}, {"member": "Hacac [acetylacetone (enol)]", "r²SCAN+rVV10": -1.55, "optB88-vdW": -1.51}, {"member": "Si(nPr)(OMe)₃ [trimethoxy(propyl)silane]", "r²SCAN+rVV10": -3.27, "rev-vdW-DF2": -3.09, "optB88-vdW": -3.17}, {"member": "SiMe₂(NMe₂)₂ [bis(dimethylamino)dimethylsilane]", "r²SCAN+rVV10": -3.15, "rev-vdW-DF2": -2.85, "optB88-vdW": -2.88}, {"member": "SiMe₃(NMe₂) [(dimethylamino)trimethylsilane]", "r²SCAN+rVV10": -3.11, "rev-vdW-DF2": -2.87, "optB88-vdW": -2.87}, {"member": "aniline", "r²SCAN+rVV10": -0.64, "rev-vdW-DF2": -0.57, "optB88-vdW": -0.83}, {"member": "butanal", "r²SCAN+rVV10": -0.68, "rev-vdW-DF2": -0.59, "optB88-vdW": -0.88}, {"member": "hexyne [3-hexyne]", "r²SCAN+rVV10": -1.05, "rev-vdW-DF2": -0.91, "optB88-vdW": -1.12}, {"member": "pyridine", "r²SCAN+rVV10": -0.66, "rev-vdW-DF2": -0.57, "optB88-vdW": -0.83}]}, {"quantity": "the energy of the fastest reaction's top on the layer with one molecule missing, from the reactants, in eV", "methods_and_checks": ["Plane-wave PAW DFT on slabs in the DFT code. Learned potentials proposed the structures, r²SCAN+rVV10 converged them, and any other method is a single point on those. Energies have no zero-point terms. Each member has the fastest of its searched reactions, by transition-state theory at 250 °C and 10 Pa, so the sort can change along the series. A product can fall back until its by-product leaves, or until a further step uses it up, which is assumed to take a second. An H atom that splits off an arriving molecule on a metal is assumed not to return. The layer is one packing in a small periodic cell, on an ideal slab, and a missing molecule repeats in every cell. A real layer has a range of gaps, and boundaries and dirt, and can spread aside to make room. A co-reactant can also change it, as by hydrolysing a silane's remaining ligands. So these numbers don't say whether a real film grows. No barrier in a layer has been checked against a measurement. Forty cases on layers were searched again, from another seed and with twice the effort. In r²SCAN+rVV10, 76 bound states moved by 0.06 eV on average (5% of the binding), and three were lower by 0.2 to 0.9 eV. 126 reactions' tops moved by 0.15 eV (13% of their mean distance from the gas's level): 12 were lower by 0.2 to 1.3 eV, and 14 higher by 0.2 to 1.0. So the fastest rate at 250 °C moved over a hundredfold on 17 of 75 faces. Both searches share their potentials and their rules for sites, and can miss the same path. These are calculated steps on ideal slabs, and no forecast of whether or where a film grows, even where the methods agree. A rule that we built on such steps called 22 of 50 published cases of selective deposition rightly (44%), where always saying “no selectivity” gets 25."], "members": [{"member": "AcOH [acetic acid]", "note": "[C₂H₃O₂]* + Ru(tmm)(CO)₃ → [C₂H₃O₂]Ru(tmm)(CO)₂* + CO, where the inhibitor's group is in square brackets.", "r²SCAN+rVV10": 0.43, "rev-vdW-DF2": 0.56, "optB88-vdW": 0.33}, {"member": "BuPO₃H₂ [butylphosphonic acid]", "note": "[C₄H₁₀O₃P]* + Ru(tmm)(CO)₃ → [C₄H₁₀O₃P]Ru(tmm)(CO)₂* + CO, where the inhibitor's group is in square brackets.", "r²SCAN+rVV10": 1.05, "rev-vdW-DF2": 1.18, "optB88-vdW": 0.75}, {"member": "Hacac [acetylacetone (enol)]", "note": "Ru(tmm)(CO)₃ → Ru(tmm)(CO)₂* + CO*. Its top is a constrained structure, and no saddle. Somewhere on its path inhibitors have moved across the face, with no barrier calculated for that. Somewhere on its path other bonds changed too, or an inhibitor was pushed up.", "r²SCAN+rVV10": -1.47, "rev-vdW-DF2": -1.33, "optB88-vdW": -1.38}, {"member": "Si(nPr)(OMe)₃ [trimethoxy(propyl)silane]", "note": "No further reaction was searched, since in the learned potential the precursor reacts freely with the face itself. The products of scission of its Ru–tmm bond didn't keep their bonds as DFT relaxed them."}, {"member": "SiMe₂(NMe₂)₂ [bis(dimethylamino)dimethylsilane]", "note": "Ru(tmm)(CO)₃ → Ru(CO)₃* + tmm*. It's taken to have no barrier, which DFT didn't test. Somewhere on its path other bonds changed too, or an inhibitor was pushed up."}, {"member": "SiMe₃(NMe₂) [(dimethylamino)trimethylsilane]", "note": "No further reaction was searched, since in the learned potential the precursor reacts freely with the face itself. The products of scission of its Ru–tmm bond didn't keep their bonds as DFT relaxed them."}, {"member": "aniline", "note": "Ru(tmm)(CO)₃ → Ru(tmm)(CO)₂* + CO*. Its top is a constrained structure, and no saddle. Somewhere on its path inhibitors have moved across the face, with no barrier calculated for that. Somewhere on its path other bonds changed too, or an inhibitor was pushed up.", "rev-vdW-DF2": 0.78, "optB88-vdW": 0.76}, {"member": "butanal", "note": "[C₄H₇O]* + Ru(tmm)(CO)₃ → [C₄H₇O]Ru(tmm)(CO)₂* + CO, where the inhibitor's group is in square brackets.", "r²SCAN+rVV10": 0.86, "rev-vdW-DF2": 1.05, "optB88-vdW": 0.73}, {"member": "hexyne [3-hexyne]", "note": "Ru(tmm)(CO)₃ → Ru(tmm)(CO)₂* + CO*. Somewhere on its path other bonds changed too, or an inhibitor was pushed up.", "r²SCAN+rVV10": -1.14, "rev-vdW-DF2": -1.05, "optB88-vdW": -1.23}, {"member": "pyridine", "note": "Ru(tmm)(CO)₃ → Ru(CO)₃* + tmm*. Its top is a constrained structure, and no saddle. Somewhere on its path inhibitors have moved across the face, with no barrier calculated for that. Somewhere on its path other bonds changed too, or an inhibitor was pushed up.", "r²SCAN+rVV10": 1.31, "rev-vdW-DF2": 1.09, "optB88-vdW": 1.03}]}]}